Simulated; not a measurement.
{"series": "Wet etching by F⁻, with 3 further water molecules: Si–SiH₃, with OH or SiH₃ on the centre", "what_changes": "the number of SiH₃ groups on the centre", "about": "These values are gathered from the members' own records, and the series may have further members that aren't given here. A pair of members is compared in the methods that have both. The methods disagree on it if two put it in opposite orders, each by more than any stated margin, and it's otherwise too close to tell if one is within that margin. Signs are counted likewise. A percentage is null where the mean size is within the margin. Agreement between methods doesn't show that they're right.", "quantities": [{"quantity": "the free-energy barrier at 25 °C, in kJ/mol, as the largest rise from the separate reactants, their complex or an intermediate", "methods_and_checks": ["Each cluster is a free molecule, whose name gives the bond that breaks after a dash, or as atoms 1 and 2 of its SMILES, and one step's rate isn't a film's etch rate. The functionals' values are def2-TZVPD single points by PySCF 2.15.1, in SMD water unless another continuum is named, on B3LYP-D4's structures, which a learned potential proposed, and with B3LYP-D4's vibrations. Any CCSD(T) is Psi4 1.11's DLPNO, with MP2's correction to the basis limit and ωB97M-V's solvation. The separate reactants are the cluster alone, and the etchant with its waters, each at 1 mol/L but for water, which is pure. Every method's barrier is along the path whose top is the lowest found by ωB97M-V, though it may start from a minimum beside that path, and every method's highest free energy is on that same path, which needn't be the lowest by the other methods. These calculations missed their check against measurements. ωB97M-V's barriers are 13 kJ/mol (17%) off on average for molecules in water, and order 49 of 53 clearly different pairs rightly, but its differences are about as far off as the measured ones are large. Against films' etch rates it's 27 kJ/mol (30%) off for Si, Ge and their compounds, and 44 (54%) too low for metals' oxides. It orders only 24 of 35 clear pairs of films rightly, and wrongly makes nitride faster than silica in dilute HF, and Ge slower than Si in H₂O₂."], "members": [{"member": "Si(OH)₃–SiH₃", "note": "Associative.", "ωB97M-V": 46.8, "PBE0-D3(BJ)": 51.3, "r²SCAN-D4": 46.4, "LC-ωPBE-D3(BJ)": 71.0, "CCSD(T)": 55.3, "ωB97M-V in C-PCM": 39.3}, {"member": "Si(SiH₃)(OH)₂–SiH₃", "note": "Associative.", "ωB97M-V": 42.4, "PBE0-D3(BJ)": 48.8, "r²SCAN-D4": 42.5, "LC-ωPBE-D3(BJ)": 67.0, "CCSD(T)": 50.5, "ωB97M-V in C-PCM": 36.6}, {"member": "Si(SiH₃)₂(OH)–SiH₃", "note": "Associative.", "ωB97M-V": 67.9, "PBE0-D3(BJ)": 77.1, "LC-ωPBE-D3(BJ)": 92.9, "CCSD(T)": 74.4}, {"member": "Si(SiH₃)₃–SiH₃", "note": "Direct.", "ωB97M-V": 128.7, "PBE0-D3(BJ)": 137.7, "r²SCAN-D4": 133.1, "LC-ωPBE-D3(BJ)": 153.9, "CCSD(T)": 143.3, "ωB97M-V in C-PCM": 126.9}]}, {"quantity": "the path's highest free energy above the separate reactants at 25 °C, in kJ/mol", "methods_and_checks": ["Each cluster is a free molecule, whose name gives the bond that breaks after a dash, or as atoms 1 and 2 of its SMILES, and one step's rate isn't a film's etch rate. The functionals' values are def2-TZVPD single points by PySCF 2.15.1, in SMD water unless another continuum is named, on B3LYP-D4's structures, which a learned potential proposed, and with B3LYP-D4's vibrations. Any CCSD(T) is Psi4 1.11's DLPNO, with MP2's correction to the basis limit and ωB97M-V's solvation. The separate reactants are the cluster alone, and the etchant with its waters, each at 1 mol/L but for water, which is pure. Every method's barrier is along the path whose top is the lowest found by ωB97M-V, though it may start from a minimum beside that path, and every method's highest free energy is on that same path, which needn't be the lowest by the other methods. These calculations missed their check against measurements. ωB97M-V's barriers are 13 kJ/mol (17%) off on average for molecules in water, and order 49 of 53 clearly different pairs rightly, but its differences are about as far off as the measured ones are large. Against films' etch rates it's 27 kJ/mol (30%) off for Si, Ge and their compounds, and 44 (54%) too low for metals' oxides. It orders only 24 of 35 clear pairs of films rightly, and wrongly makes nitride faster than silica in dilute HF, and Ge slower than Si in H₂O₂."], "members": [{"member": "Si(OH)₃–SiH₃", "ωB97M-V": 46.8, "PBE0-D3(BJ)": 51.3, "r²SCAN-D4": 46.4, "LC-ωPBE-D3(BJ)": 71.0, "CCSD(T)": 55.3, "ωB97M-V in C-PCM": 39.3}, {"member": "Si(SiH₃)(OH)₂–SiH₃", "ωB97M-V": 42.4, "PBE0-D3(BJ)": 48.8, "r²SCAN-D4": 42.5, "LC-ωPBE-D3(BJ)": 67.0, "CCSD(T)": 50.5, "ωB97M-V in C-PCM": 36.6}, {"member": "Si(SiH₃)₂(OH)–SiH₃", "ωB97M-V": 67.9, "PBE0-D3(BJ)": 77.1, "LC-ωPBE-D3(BJ)": 92.9, "CCSD(T)": 74.4}, {"member": "Si(SiH₃)₃–SiH₃", "ωB97M-V": 128.7, "PBE0-D3(BJ)": 137.7, "r²SCAN-D4": 133.1, "LC-ωPBE-D3(BJ)": 153.9, "CCSD(T)": 143.3, "ωB97M-V in C-PCM": 126.9}]}]}